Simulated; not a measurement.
{"reaction": "SnCl4 + Si2Cl6 → Sn(SiCl3)Cl3 + SiCl4", "what": "Silylation in the gas: Cl on Sn changes places with SiCl3 on the Si of Si2Cl6.", "about": "One reaction of two uncharged molecules in the gas. The first is a precursor for atomic layer or chemical vapour deposition, a fragment of one or the product of its earlier exchanges, and the other a co-reactant, etchant, by-product or radical that it may meet. Such reactions run where doses overlap, and are only analogues of those on a surface. The reaction was listed by rule, so the same pair may react faster in another way, and its molecules may never have been made. Each is taken as a monomer, though some, such as BH3 and many of Al's, dimerise. Formulas show which atoms are joined, and no multiple bonds.", "method": {"program": "PySCF 2.15.1, in Gaussian basis sets with density fitting. Elements beyond Kr have scalar-relativistic core potentials, and lighter ones no relativity.", "search": "The learned potential OrbMol-v2 searched each molecule's shapes, conformers and spins. It sought the path from random guesses with the bonds half made, and by drawing the free molecules together, and followed each saddle down on both sides. Isomers of one complex are taken to interconvert freely.", "structures": "The lowest few forms of each molecule and the lowest path's saddles were relaxed in ωB97X-D3(BJ), in def2-TZVP with def2-SVP on C and H. So were that path's intermediates, and the reactants' complex and the deepest one where the potential binds them by over 34 kJ/mol, in one whole spin. That functional also gave the harmonic vibrations (by finite differences), the dipoles, the Mayer bond orders and the Hirshfeld charges, whose free atoms are spherical, spin-restricted Hartree–Fock ones.", "energies": "Single points on those structures in def2-TZVPD, with no counterpoise correction. ωB97M-V is the main method, and each molecule has the spin that is lowest in it. Open shells are unrestricted, and so is a singlet saddle, pair's complex or molecule with a partly filled d shell, where ωB97X-D3(BJ) finds that lower. Those states were tested for stability only in that functional, from which the others start. The d⁰ molecules of Cr, Ru and Os were tested too, unless a doubt says otherwise, but are taken as open shells only where all four functionals prefer that by 8 kJ/mol or more, since exact exchange favours it. Other singlet molecules are restricted and untested. r²SCAN has no exact exchange, and usually puts barriers too low. Spin–orbit coupling is left out, but for the levels of free O, OH and halogen atoms, which are from separate first-order PBE0 runs in our DFT code.", "CCSD(T)": "On restricted Hartree–Fock orbitals with a frozen core, in def2-TZVPP, plus MP2's change on going to def2-QZVPP. It isn't extrapolated to a complete basis. Transition metals' outer s and p shells, and the d shells of Ga to Br and In to I, are correlated in these valence bases with no counterpoise correction, which overbinds their saddles and complexes (by up to 26 kJ/mol, or 39%, in a few tests in MP2).", "thermal_terms": "Ideal gases at 1 bar, of rigid rotors with unscaled harmonic vibrations, each in one conformer. The entropy of modes under about 100 cm⁻¹ is damped by Grimme's formula. All the methods share these terms.", "rates": "Transition-state theory from the free reactants over each saddle, with Eckart's tunnelling. That is in series with their meeting, as hard spheres 5 Å across, and with the products' parting, by detailed balance with such a meeting (or for a single product, with its falling apart at kT/h). They're forward rates, in the limit of high pressure, with any complex in a steady state. An error of 10 kJ/mol changes one eightfold at 300 °C. The shared entropies' error can be tenfold too, and isn't in the spread."}, "known_errors": ["Against measurements on small molecules, ωB97M-V missed three of our five marks. Its reaction enthalpies are off by 7 kJ/mol on average (8%) in 27 cases with no transition metal, which passed, and by 20 (24%) in 14 with one, which missed. Its 16 rates of abstraction are off threefold on average, which passed. Its 12 other rates are off twentyfold, and their changes between like cases by 106%, which missed. The worst are its only two of transition metals: Ti(NMe2)4 with NH3 is ten million times too slow, for no known reason, and Fe(CO)4 with H2, which changes spin, 20,000 times too fast. Its 20 activation energies are off by 7 kJ/mol (42%), which missed. In that order CCSD(T), which lacks that Ti case, is off by 6%, 16%, elevenfold, eightfold and 21%. Four more cases have no calculated rate. Nearly all the rates are of silanes and germanes, and none is of Mo, W, Ru, Rh or Ir, nor of an exchange between centres, a silylation, an addition to an oxo or a transfer of O.", "In 47 random cases with a rate, most of them small, a separate search from other random starts gave one over ten times higher in 1 (2%), by 300,000 times, and over ten times lower in 2.", "DFT refines only the potential's lowest saddle for a stage, unless that fails. "], "molecules": {"SnCl4": {"spin": "singlet", "reacting_bonds": ["Sn–Cl 2.28 Å, order 1.04"], "charges_e": ["Sn +0.56"], "dipole_D": 0.02, "symmetry_number": 12}, "Si2Cl6": {"spin": "singlet", "reacting_bonds": ["Si–Si 2.31 Å, order 0.90"], "charges_e": ["Si +0.24"], "dipole_D": 0.0, "symmetry_number": 6}, "Sn(SiCl3)Cl3": {"spin": "singlet", "reacting_bonds": ["Sn–Si 2.52 Å, order 0.84"], "charges_e": ["Sn +0.42"], "dipole_D": 2.45, "symmetry_number": 3}, "SiCl4": {"spin": "singlet", "reacting_bonds": ["Si–Cl 2.02 Å, order 1.25"], "charges_e": ["Si +0.34"], "dipole_D": 0.01, "symmetry_number": 12}}, "reaction_enthalpy_at_298_K_kJ_mol": {"ωB97M-V": -44.5, "PW6B95-D3(BJ)": -41.5, "PBE0-D3(BJ)": -39.4, "r²SCAN-D4": -41.0, "CCSD(T)": -40.0, "range": "5.1 kJ/mol, 12% of their mean size", "signs": "agree"}, "of_which_zero_point_kJ_mol": 0.3, "reaction_entropy_at_298_K_J_mol_K": 5.9, "ωB97M-V_reaction_free_energy_at_1_bar_kJ_mol": {"100 °C": -46.7, "200 °C": -47.3, "300 °C": -47.9, "400 °C": -48.5}, "paths": [{"whole_spin": "singlet", "tries": 192, "path": "The lowest found. A lower one may exist.", "stages": [{"saddle_between": "the reactants' complex and the products' complex, by descents in DFT", "imaginary_mode_cm-1": "172i", "enthalpy_over_the_free_reactants_at_298_K_kJ_mol": {"ωB97M-V": 259.0, "PW6B95-D3(BJ)": 230.9, "PBE0-D3(BJ)": 246.6, "r²SCAN-D4": 251.7, "range": "28.1 kJ/mol, 11% of their mean size", "signs": "agree"}, "of_which_zero_point_kJ_mol": 2.0, "entropy_at_298_K_J_mol_K": -186.2, "parting": ["Sn–Cl 2.65 Å, order 0.44", "Si–Si 2.72 Å, order 0.45"], "forming": ["Sn–Si 2.94 Å, order 0.41", "Si–Cl 2.28 Å, order 0.76"], "other_bonds_between_the_two": ["Sn–Si 2.93 Å, order 0.25", "Sn–Cl 3.08 Å, order 0.15"], "charge_on_the_first_reactants_atoms_e": -0.07, "structure_Å": "Sn 0.00 0.00 0.00; Cl -1.57 2.10 -0.44; Cl -0.64 -1.77 -1.30; Cl 2.15 -0.45 0.66; Cl -1.24 -0.40 1.89; Cl -0.91 0.64 -3.46; Si 0.76 1.30 -2.52; Cl 1.13 3.05 -3.49; Cl 2.30 0.03 -2.82; Si 0.57 2.86 -0.30; Cl 2.62 2.87 -0.62; Cl 0.05 4.77 -0.72; Cl 0.61 2.48 1.71"}]}], "rates": {"°C": [100, 200, 300, 400], "log10_rate_constant_cm3_per_molecule_and_s": {"ωB97M-V": [-52.4, -44.6, -39.4, -35.8], "PW6B95-D3(BJ)": [-48.5, -41.5, -36.9, -33.6], "PBE0-D3(BJ)": [-50.7, -43.2, -38.3, -34.8], "r²SCAN-D4": [-51.4, -43.8, -38.8, -35.2], "range": [3.9, 3.1, 2.5, 2.2]}, "ωB97M-V_log10_chance_per_collision": [-42.7, -34.9, -29.8, -26.2], "ωB97M-V_limited_at_300_°C_by": "a saddle", "ωB97M-V_tunnelling_factor_at_the_highest_saddle": [1.0, 1.0, 1.0, 1.0]}, "run_times": ["search over shapes, conformers and spins, with the learned potential OrbMol-v2, 4 runs (5 to 8 atoms): 10 to 23 s each on 4 vCPUs (AMD EPYC, Intel Xeon).", "ωB97X-D3(BJ) relaxations and vibrations, and single points in four functionals, in PySCF, 3 runs (5 to 8 atoms): 105 to 576 s each on 8 vCPUs (AMD EPYC, Intel Xeon).", "ωB97X-D3(BJ) relaxations and vibrations, and single points in four functionals, in PySCF (8 atoms): 456 s on 16 vCPUs (AMD EPYC).", "search for a reaction's path, with the learned potential OrbMol-v2, 2 runs (13 atoms): 284 to 575 s each on 16 vCPUs (AMD EPYC).", "ωB97X-D3(BJ) saddle search and vibrations, and single points in four functionals, in PySCF (13 atoms): 8,216 s on 32 vCPUs (AMD EPYC).", "CCSD(T) in a triple-zeta basis, and MP2 in that and a quadruple-zeta one, in PySCF, 2 runs (5 atoms): 164 to 290 s each on 8 vCPUs (AMD EPYC).", "CCSD(T) in a triple-zeta basis, and MP2 in that and a quadruple-zeta one, in PySCF, 2 runs (8 atoms): 1,452 to 1,986 s each on 16 vCPUs (AMD EPYC)."]}